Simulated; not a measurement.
{"property": "migration barrier, by several methods", "host": "SiGe", "host_structure": "ordered zinc-blende", "defect": "interstitial Fe", "charge": 0, "unpaired_electrons": 2, "definition": "The highest point of the lowest path that was found on which the guest can travel without end in at least one direction, counted from the defect's lowest form (a form is a relaxed local minimum), at a fixed charge and spin. As for diffusion in equilibrium, the path needn't pass through that form, though a guest that starts there has to get out of it first. The guest may take a host atom's site while that atom stays beside it (within 3.3 Å for the lowest form, unless the path has a lower one, and about 4.7 Å on the way, or 0.3 Å more in the larger cell). It leaves out the energy to form the defect, and any trapping at others. That path is r²SCAN's, for travel in all three dimensions. A rough first look in r²SCAN tried the charges +2, +1 and 0. This one was taken as the lowest of those over part of the gap. It needn't be the stable one at a given Fermi level.", "in_every_method": "The structures are r²SCAN's, in fixed supercells on the host's r²SCAN lattice, and the other methods' values are at those. A method shares the doubts of those that it builds on. There is no zero-point, thermal or spin–orbit term, and the two functionals have no added dispersion term. The number of unpaired electrons is held.", "check_against_measurements": "The measured barriers were of guests and vacancies, mostly in silicon, all under 2.1 eV, and none of a halogen. RPA+ and CCSD(T) came no nearer than r²SCAN. The search can miss a lower form or path, which no later method would mend, and a measured barrier can include trapping or be along a harder direction.", "methods": [{"method": "r²SCAN", "program": "dft", "how": "Plane-wave PAW DFT, on the host's r²SCAN lattice, with the supercell fixed and all atoms free. Forms were relaxed from many starts and joined by climbing-image elastic bands, in r²SCAN at 420 eV, in 64 sites with 2×2×2 k-points. The search then went on from its low forms and hops in 216 sites with one mean-value k-point. In all it took 85 relaxations and 38 bands in r²SCAN. r²SCAN's barrier is from single points on the deciding structures, at 520 eV with 2×2×2 k-points. Those runs were made earlier, and aren't among the times below.", "known_error": "It missed 20 measured barriers in covalent semiconductors by 0.11 eV on average (at worst 0.75 too low).", "doubts": ["Some of these results are doubtful; see the notes after them."], "barrier_eV": 0.81, "notes_on_the_results": {"doubts": ["The search reached its limit of time before it had tried every likely hop, so a lower path is likelier than usual."]}}, {"method": "HSE06", "program": "dft", "how": "r²SCAN's value, plus the change from r²SCAN to HSE06 in self-consistent single points, in 64 sites at 520 eV with 2×2×2 k-points.", "known_error": "It missed 20 measured barriers in covalent semiconductors by 0.14 eV on average (at worst 0.76 too low).", "barrier_eV": 0.82}, {"method": "RPA+ on r²SCAN's orbitals", "program": "dft", "how": "r²SCAN's value, plus the change from r²SCAN to exact exchange with random-phase correlation and a local short-range correction, evaluated once on r²SCAN's orbitals. That is for the whole cell of 64 sites at 500 eV, without the cores' correlation, at the one k-point (½, ½, 0).", "known_error": "It missed 19 measured barriers in covalent semiconductors by 0.11 eV on average (at worst 0.78 too low). Another k-point moved its change by up to 0.24 eV in a test with a small gap, and by 0.03 or less in four others.", "barrier_eV": 0.72, "each_run_with_its_scf": ["22.2 minutes on 32 vCPUs, with 23 GiB", "21.6 minutes on 32 vCPUs, with 23 GiB"]}, {"method": "RPA+ on HSE06's orbitals", "program": "dft", "how": "HSE06's value, plus the change from HSE06 to exact exchange with random-phase correlation and a local short-range correction, evaluated once on HSE06's orbitals. That is for the whole cell of 64 sites at 500 eV, without the cores' correlation, at the one k-point (½, ½, 0).", "known_error": "It missed 20 measured barriers in covalent semiconductors by 0.11 eV on average (at worst 0.77 too low). Other k-points moved its change by up to 0.05 eV in five hops in Si and Ge.", "barrier_eV": 0.75, "each_run_with_its_scf": ["30.5 minutes on 32 vCPUs, with 33 GiB", "33.2 minutes on 32 vCPUs, with 33 GiB"]}, {"method": "CCSD(T) embedded in RPA+", "program": "dft", "how": "The value in RPA+ on HSE06's orbitals, plus the change when coupled cluster with singles, doubles and perturbative triples replaces it for a region around the defect, in the same cell and at the same k-point. It keeps about 8 to 11 virtual natural orbitals for each occupied one, with an MP2 correction for more. The rest of the crystal stays in RPA+.", "known_error": "It missed 20 measured barriers in covalent semiconductors by 0.11 eV on average (at worst 0.73 too low). A larger region or more virtual orbitals moved it by up to 0.03 eV in five simple closed-shell hops.", "why_null": "It wasn't run, since a region of whole shells, with all the nearest neighbours of the atoms that change, would have over about 33 occupied orbitals, the limit that was set for these machines' memory.", "barrier_eV": null}], "structures": {"about": "r²SCAN's places in the smaller cell, in Å, of the atoms near the change, at the minimum and then at the saddle, where like atoms are paired by nearness. The saddle needn't lie beside the minimum, so the arrows needn't show a single hop, and an atom's periodic image may be nearer to the guest than the place that is shown.", "unit_cell_ang": [[5.545, 0.0, 0.0], [0.0, 5.545, 0.0], [0.0, 0.0, 5.545]], "supercell_ang": [[0.0, 0.0, 11.09], [11.09, 0.0, 0.0], [0.0, 11.09, 0.0]], "atoms": ["Fe 0.00 0.00 0.00 → -1.22 1.03 0.99", "Si -1.39 1.39 -1.39 → -1.40 1.33 -1.32", "Ge -2.80 0.00 0.00 → -2.98 -0.13 -0.05", "Si 1.39 -1.39 -1.39 → 1.39 -1.38 -1.38", "Si 1.39 1.39 1.39 → 1.42 1.41 1.38", "Si -1.39 -1.39 1.39 → -1.42 -1.38 1.34", "Ge 0.00 0.00 2.80 → 0.02 0.01 2.83", "Ge 0.00 2.80 0.00 → 0.07 2.87 0.01", "Ge 0.00 0.00 -2.80 → 0.00 0.01 -2.75", "Ge 2.80 0.00 0.00 → 2.78 0.00 0.00", "Ge 0.00 -2.80 0.00 → 0.00 -2.76 0.00", "Ge -2.77 2.77 2.78 → -2.73 2.75 2.74", "Si -4.16 1.39 1.39 → -4.19 1.37 1.37", "Si -1.39 4.16 1.39 → -1.35 4.20 1.40", "Si -1.39 1.39 4.16 → -1.37 1.40 4.20"]}, "run_times": ["r²SCAN single point, in the DFT code, 2 runs (65 atoms): 42 to 69 s each on 16 vCPUs (AMD EPYC).", "HSE06 single point, in the DFT code, 2 runs (65 atoms): 378 to 574 s each on 16 vCPUs (AMD EPYC).", "RPA+ single point on r²SCAN's orbitals, in the DFT code, 2 runs (65 atoms): 1,296 to 1,334 s each on 32 vCPUs (AMD EPYC).", "RPA+ single point on HSE06's orbitals, in the DFT code, 2 runs (65 atoms): 1,832 to 1,996 s each on 32 vCPUs (AMD EPYC)."]}